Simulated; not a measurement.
{"material": "F-43m BP(100) on I4/mmm Na₄OI₂(001)", "family": "junctions of semiconductors and insulators", "design": {"substrate": "Na4OI2", "film": "BP", "fit": 1}, "method": "One abrupt interface between two stoichiometric slabs in vacuum, at 0 K, with the film strained to the substrate. Indices are on the axes of each space group's standard setting. Each crystal was relaxed beforehand in r²SCAN+rVV10 in VASP. The learned potential PET-MAD ranked its faces and endings, and with D3 chose the arrangement, and but for magnetic metals and some other magnets set the film's thinning and inner displacements and each slab's far face, which DFT holds as they are. r²SCAN+rVV10 in our DFT code (PAW, 480 eV, dipole correction) relaxed up to 6 Å on each side of the interface, and the same atoms of each slab alone, for up to three pairs of endings. The values are those of the pair whose joined cell has the lowest energy in that DFT, once their unlike far faces are allowed for. The joined cells have the same atoms, and what one far face costs more than another is taken from single points of the same method, on slabs as wide as one repeat of the ending, which have those far faces, as the potential relaxed them, under the same top. Band edges are those of the unstrained bulk crystals in HSE06, plus any spin–orbit shift, lined up by the atoms' potentials in each slab's middle, and followed to the interface along any field there. The spin–orbit shifts of Na₄OI₂ are from r²SCAN in VASP.", "check_against_measurements": {"summary": "The valence offsets were compared with published measurements on 103 pairs, whatever face was measured, and the conduction offsets on 40, many of them derived from measured gaps. They were 0.91 and 0.93 eV off (root mean square). Half of the valence offsets were within 0.38 eV, but 19 missed by over 1 eV, and the worst by 3.9 eV. Sorted afterwards, those with a face that is said to be made neutral by a partly filled plane, or with a warning of a field, did no better than predicting no change, and those with a gap of over 6 eV were about 1.2 eV off. The work and the dipole are unchecked. About a fifth of the library was added after this comparison: most of its magnets, ordered alloys and semimetals, every crystal of over 24 atoms, and those with Pr, Nd or a noble gas.", "properties": {"valence offset": {"bar": "missed, with a mean error in a change of 0.92 eV, against a bar of 0.35 and 1.76 for predicting no change", "least_change_taken_as_resolved": "0.95 eV"}, "conduction offset": {"bar": "missed, with a mean error in a change of 0.70 eV, against a bar of 0.35 and 1.42 for predicting no change", "least_change_taken_as_resolved": "0.95 eV"}}}, "known_limit": "Our DFT code often warns that a k-mesh, which is shifted off Γ, lacks the crystal's symmetry. For 107 bulk crystals with that warning, the HSE06 gaps were within 0.1 eV of VASP's. Its effect on the slabs is untested.", "warnings": ["Nothing tests how far the two crystals would react in time, or whether this interface could be grown. Other faces, endings or oxygen contents can give very different values."], "caution": "Some of these results are doubtful; see the notes after them.", "substrate": {"formula": "Na4OI2", "space_group": "I4/mmm", "lattice_lengths_A": [4.601, 4.601, 15.753], "face": "(001)", "cells_in_the_ending": 1, "outer_planes_before_relaxing": "NaI, Na₂O at 2.4 Å", "on_the_relaxed_bare_face": "each element's outermost atom lies at a depth of 0.0 Å for I, 0.2 Å for Na and 2.4 Å for O", "hse06_gap_eV": 3.72, "r2scan_rvv10_gap_without_spin_orbit_coupling_eV": 3.06, "spin_orbit_coupling_included": true, "bare_ionisation_energy_eV": 5.36, "bare_electron_affinity_eV": 1.63}, "film": {"formula": "BP", "space_group": "F-43m", "lattice_lengths_A": [4.527, 4.527, 4.527], "face": "(100)", "cells_in_the_ending": 2, "outer_planes_before_relaxing": "B, P₂ at 1.1 Å, B₂ at 2.3 Å", "on_the_relaxed_bare_face": "each element's outermost atom lies at a depth of 0.0 Å for B and 0.2 Å for P", "note": "The lattice lengths are the unstrained crystal's, and the bare levels the strained film's.", "hse06_gap_eV": 1.95, "r2scan_rvv10_gap_without_spin_orbit_coupling_eV": 1.38, "spin_orbit_coupling_included": false, "bare_ionisation_energy_eV": 5.58, "bare_electron_affinity_eV": 3.63}, "fit": "2 cells of BP(100) on 1 of Na₄OI₂(001), with [001] along [010], in 21.2 Å² and 61 atoms; the film is strained by +1.6% and +1.6% in the plane and −0.8% along its normal", "values": {"valence_offset_eV": 0.4, "conduction_offset_eV": -1.38, "work_of_separation_J_per_m2": null, "shortest_distance_across_A": 3.12, "interface_dipole_eV": 0.63, "alignment": "straddling (type I), with the lower conduction edge in BP and the higher valence edge in BP"}, "standard_errors": {}, "definitions": {"valence_offset_eV": "The film's valence edge less the substrate's.", "conduction_offset_eV": "The film's conduction edge less the substrate's.", "work_of_separation_J_per_m2": "The energy to part the interface into two relaxed slabs, with the film still strained.", "shortest_distance_across_A": "The shortest distance between an atom of the substrate and one of the film.", "interface_dipole_eV": "How far joining raises the film's levels against the substrate's, from where a common vacuum level puts them."}, "search": ["Na₄OI₂ ends, before relaxing and in one cell of its face, in NaI, Na₂O at 2.4 Å", "BP(100) is made neutral by a partly filled outer plane, and ends, before relaxing and in 2 cells of its face, in B, P₂ at 1.1 Å, B₂ at 2.3 Å"], "other_endings": null, "bonding": "shortest distance across 3.12 Å (B–I, the film's atom first); contacts within 1.17 times their covalent radii and 0.7 Å of both atoms' shortest: none", "structure": {"cell_A": [[4.601, 0.0, 0.0], [0.0, 4.601, 0.0], [0.0, 0.0, 57.6]], "symbols": "I Na Na Na O Na I I Na Na Na O Na I I Na Na Na O Na I B P P B B P P B B P P B B P P B B P P B B P P B B P P B B P P B B P P B B P P B", "substrate_atoms": 21, "positions_from_the_learned_potential_A": [[2.3, 2.3, 6.95], [0.0, 4.6, 7.15], [2.31, 0.0, 9.37], [4.6, 2.3, 9.38], [0.0, 0.0, 9.38], [0.0, 0.0, 11.63], [2.3, 2.3, 11.77], [0.0, 0.0, 14.84], [2.3, 2.3, 14.99], [0.0, 2.3, 17.25], [2.3, 0.0, 17.25], [2.3, 2.3, 17.25], [2.3, 2.3, 19.5], [0.0, 0.0, 19.65], [2.3, 2.3, 22.72], [0.0, 0.0, 22.87], [2.3, 4.57, 25.06], [0.02, 2.31, 25.06], [4.6, 0.01, 25.15], [4.58, 0.02, 27.55], [2.36, 2.24, 27.25], [3.93, 0.66, 50.65], [2.7, 1.9, 50.38], [0.57, 4.02, 50.38], [3.94, 2.96, 49.19], [1.64, 0.66, 49.19], [2.78, 4.11, 48.06], [0.49, 1.82, 48.06], [3.94, 0.66, 46.95], [1.64, 2.96, 46.94], [2.79, 1.81, 45.82], [0.49, 4.11, 45.82], [3.94, 2.96, 44.7], [1.64, 0.66, 44.7], [2.79, 4.11, 43.58], [0.49, 1.81, 43.58], [3.94, 0.66, 42.46], [1.64, 2.96, 42.46], [2.79, 1.81, 41.33], [0.49, 4.11, 41.33], [3.94, 2.96, 40.21], [1.64, 0.66, 40.21], [2.79, 4.11, 39.09], [0.49, 1.81, 39.09], [3.94, 0.66, 37.97], [1.64, 2.96, 37.97], [2.79, 1.81, 36.84], [0.49, 4.11, 36.84], [3.94, 2.96, 35.72], [1.64, 0.66, 35.72], [2.79, 4.11, 34.6], [0.49, 1.81, 34.6], [3.94, 0.66, 33.48], [1.64, 2.96, 33.48], [2.79, 1.81, 32.36], [0.48, 4.12, 32.36], [3.94, 2.96, 31.24], [1.64, 0.66, 31.24], [2.83, 4.18, 30.08], [0.42, 1.77, 30.08], [1.74, 2.86, 29.43]], "relaxed_positions_A": [[2.3, 2.3, 6.95], [0.0, 4.6, 7.15], [2.31, 0.0, 9.37], [4.6, 2.3, 9.38], [0.0, 0.0, 9.38], [0.0, 0.0, 11.63], [2.3, 2.3, 11.77], [0.0, 0.0, 14.84], [2.3, 2.3, 14.99], [0.0, 2.3, 17.25], [2.3, 0.0, 17.25], [2.3, 2.3, 17.25], [2.3, 2.3, 19.5], [0.0, 0.0, 19.65], [2.3, 2.3, 22.72], [0.0, 0.0, 22.87], [2.31, 4.58, 25.11], [0.02, 2.29, 25.11], [4.61, -0.01, 25.12], [4.59, 0.01, 27.39], [2.35, 2.25, 27.41], [3.81, 0.78, 51.23], [2.58, 2.02, 50.96], [0.45, 4.15, 50.96], [3.82, 3.09, 49.77], [1.51, 0.79, 49.77], [2.66, 4.23, 48.64], [0.37, 1.94, 48.64], [3.82, 0.79, 47.53], [1.52, 3.09, 47.52], [2.67, 1.94, 46.4], [0.36, 4.24, 46.4], [3.82, 3.09, 45.28], [1.52, 0.79, 45.28], [2.67, 4.24, 44.16], [0.36, 1.94, 44.16], [3.82, 0.79, 43.04], [1.52, 3.09, 43.04], [2.67, 1.94, 41.91], [0.36, 4.24, 41.91], [3.82, 3.09, 40.79], [1.52, 0.79, 40.79], [2.67, 4.24, 39.67], [0.36, 1.94, 39.67], [3.82, 0.79, 38.55], [1.52, 3.09, 38.55], [2.67, 1.94, 37.42], [0.36, 4.24, 37.42], [3.82, 3.09, 36.3], [1.52, 0.79, 36.3], [2.66, 4.24, 35.17], [0.36, 1.94, 35.17], [3.82, 0.79, 34.06], [1.51, 3.09, 34.05], [2.67, 1.93, 32.93], [0.36, 4.24, 32.92], [3.82, 3.08, 31.81], [1.52, 0.78, 31.81], [2.75, 4.33, 30.59], [0.27, 1.85, 30.59], [1.54, 3.06, 30.31]], "largest_force_eV_per_A": 0.028}, "notes_on_the_results": {"warnings": ["Alone, the slab of BP has states deep in its gap, as a face that isn't fully reconstructed does. Its bare levels, the dipole and the work may therefore be far from a real surface's, and so may the line-up where the crystals hardly bond.", "The comparison with measurements ranked the pairs of endings by their works of separation less the learned potential's costs of cutting their faces, and wasn't repeated with this ranking."], "why_null": "Values of other_endings and work_of_separation_J_per_m2 that aren't known to be sound are left out."}, "run_times": ["structure search with the learned potential PET-MAD and D3 (61 atoms): 184 s on 16 vCPUs (AMD EPYC).", "r²SCAN+rVV10 potentials and edges of a bulk crystal in our DFT code, 2 runs (2 to 7 atoms): 6 s each on 16 vCPUs (Intel Xeon).", "HSE06 band edges of a bulk crystal in our DFT code, 2 runs (2 to 7 atoms): 7 to 10 s each on 16 vCPUs (AMD EPYC, Intel Xeon).", "r²SCAN+rVV10 relaxation of a slab in our DFT code, 6 runs (21 to 61 atoms): 14 to 414 s each on 16 vCPUs (AMD EPYC).", "r²SCAN+rVV10 single point of a slab in our DFT code, 5 runs (21 to 61 atoms): 17 to 80 s each on 16 vCPUs (AMD EPYC).", "r²SCAN+rVV10 single points of two or three slabs that differ in their far faces, for the ranking, in our DFT code (40 to 44 atoms): 99 s on 16 vCPUs (Intel Xeon).", "HSE06 band edges of Na₄OI₂, at listed points and over the zone, in our DFT code (7 atoms): 10 s on 16 vCPUs (AMD EPYC).", "HSE06 band edges of BP, at listed points and over the zone, in our DFT code (2 atoms): 7 s on 16 vCPUs (AMD EPYC)."]}